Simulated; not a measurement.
{"material": "Cmcm SrSn(010) on Ia-3 Sc₂O₃(110)", "family": "metals on semiconductors and insulators", "design": {"substrate": "Sc2O3", "film": "SrSn", "fit": 1}, "method": "One abrupt interface between two stoichiometric slabs in vacuum, at 0 K, with the film strained to the substrate. Indices are on the axes of each space group's standard setting. Each crystal was relaxed beforehand in r²SCAN+rVV10 in VASP. The learned potential PET-MAD ranked its faces and endings, and with D3 chose the arrangement, and but for magnetic metals and some other magnets set the film's thinning and inner displacements and each slab's far face, which DFT holds as they are. r²SCAN+rVV10 in our DFT code (PAW, 480 eV, dipole correction) relaxed up to 6 Å on each side of the interface, and the same atoms of each slab alone, for up to three pairs of endings. The values are those of the pair with the highest work of separation less the cost of its two cuts, which is the potential's less what the bare slabs gain in DFT. Band edges are those of the unstrained bulk crystals in HSE06, plus any spin–orbit shift from r²SCAN in VASP, lined up by the atoms' potentials in each slab's middle, and followed to the interface along any field there.", "check_against_measurements": {"summary": "The barriers were compared with published measurements on 249 pairs, whatever face was measured and with a pair's two barriers related by its measured gap, and were 0.45 eV off for electrons and 0.53 for holes (root mean square), with the largest misses on wide gaps. Their differences between two substrates under one metal beat predicting none, though for electrons only narrowly without the gaps of over 5 eV, but those between two metals on one substrate didn't: they were 0.44 eV off against 0.38, though 70% of those measured at 0.2 eV or more had the right sign. The works were compared with those of 62 pairs, mostly from liquid drops on ceramics or glass and then raised by 28% (the median by which the solid metals' calculated surface energies exceed their liquids' measured surface tensions), and were 0.76 J/m² too high on average, most of all on nitrides, SiC and diamond, and their differences were worse than predicting none (1.04 against 0.54 J/m²). The dipole is unchecked. Where two metals' barriers were calculated to differ by 0.65 eV or more, the measured difference was typically a third of that, so a ranking of metals is the calculation's, and may not hold in real contacts. The 25 electron barriers that were calculated at 0.6 eV or less, with 1.5 eV or more for holes, were 0.5 eV too low on average. About a fifth of the library was added after this comparison: most of its magnets, ordered alloys and semimetals, every crystal of over 24 atoms, and those with Pr, Nd or a noble gas. Eleven electron barriers with those metals, seven of them Cr's, were then 0.77 eV off, or 0.43 without Cr on BN, which was 2.2 eV too low. Three more were stopped unfinished.", "properties": {"electron barrier": {"bar": "missed, with an error in a change of substrate of 0.63 eV, against a bar of 0.40 and 1.31 for predicting no change", "least_change_taken_as_resolved": "0.65 eV"}, "hole barrier": {"bar": "missed, with an error in a change of substrate of 0.80 eV, against a bar of 0.40 and 1.71 for predicting no change", "least_change_taken_as_resolved": "0.8 eV"}}, "failed": {"a barrier's change between two metals on one substrate": "an error of 0.44 eV, against a bar of 0.40 and 0.38 for predicting no change", "work of separation": "an error in a change of 1.04 J/m², against a bar of 0.45 and 0.54 for predicting no change"}}, "known_limit": "Against measurements of liquid metals on crystals with a gap, this method's works of separation did worse than predicting no change. They are those of ideal, clean faces, and can be many times the measured ones, above all on diamond, SiC and nitrides.", "warnings": ["Only those faces of Sc₂O₃ that have small cells were tried, so it may have one of lower energy.", "Nothing tests how far the two crystals would react in time, or whether this interface could be grown. Other faces, endings or oxygen contents can give very different values."], "substrate": {"formula": "Sc2O3", "space_group": "Ia-3", "lattice_lengths_A": [9.841, 9.841, 9.841], "face": "(110)", "cells_in_the_ending": 1, "outer_planes_before_relaxing": "Sc₃O₃, ScO₃ at 0.4 Å, ScO₃ at 1.8 Å, Sc₃O₂ at 2.1 Å", "on_the_relaxed_bare_face": "each element's outermost atom lies at a depth of 0.0 Å for O and 0.1 Å for Sc", "hse06_gap_eV": 5.69, "r2scan_rvv10_gap_without_spin_orbit_coupling_eV": 4.42, "spin_orbit_coupling_included": false, "bare_ionisation_energy_eV": 6.5, "bare_electron_affinity_eV": 0.82}, "film": {"formula": "SrSn", "space_group": "Cmcm", "lattice_lengths_A": [5.071, 12.067, 4.5], "face": "(010)", "cells_in_the_ending": 1, "outer_planes_before_relaxing": "Sr, Sn at 0.7 Å, Sn at 2.6 Å", "on_the_relaxed_bare_face": "each element's outermost atom lies at a depth of 0.0 Å for Sr and 0.6 Å for Sn", "note": "The lattice lengths are the unstrained crystal's, and the bare levels the strained film's.", "bare_work_function_eV": 2.14}, "fit": "6 cells of SrSn(010) on 2 of Sc₂O₃(110), with [100] along [001], in 137.0 Å² and 288 atoms; the film is strained by +3.1% and −3.0% in the plane and +0.0% along its normal", "values": {"electron_barrier_eV": 1.06, "hole_barrier_eV": 4.62, "work_of_separation_J_per_m2": 1.16, "shortest_distance_across_A": 2.44, "interface_dipole_eV": 0.26}, "standard_errors": {}, "definitions": {"electron_barrier_eV": "The substrate's conduction edge less the Fermi level.", "hole_barrier_eV": "The Fermi level less the substrate's valence edge.", "work_of_separation_J_per_m2": "The energy to part the interface into two relaxed slabs, with the film still strained.", "shortest_distance_across_A": "The shortest distance between an atom of the substrate and one of the film.", "interface_dipole_eV": "How far joining raises the film's levels against the substrate's, from where a common vacuum level puts them."}, "search": ["the learned potential PET-MAD, with D3's dispersion, relaxed 32 placings of 2 pairs of endings, and has a work of separation of 1.30 J/m² for this one", "Sc₂O₃ ends, before relaxing and in one cell of its face, in Sc₃O₃, ScO₃ at 0.4 Å, ScO₃ at 1.8 Å, Sc₃O₂ at 2.1 Å", "SrSn ends, before relaxing and in one cell of its face, in Sr, Sn at 0.7 Å, Sn at 2.6 Å"], "other_endings": ["in the same DFT with Sc₂O₃ ending in ScO₃, Sc₃O₂ at 0.4 Å, O at 0.6 Å, Sc₃O₃ at 2.0 Å, which ranks 0.05 J/m² behind: electron barrier 1.16 eV, hole barrier 4.52 eV, dipole +0.01 eV and work of separation 1.12 J/m², with a bare ionisation energy of 6.65 eV for Sc₂O₃ and Sr–O nearest across (its joined cell's furthest atom, of Sn, moved 0.64 Å)"], "bonding": "shortest distance across 2.44 Å (Sr–O, the film's atom first); contacts within 1.17 times their covalent radii and 0.7 Å of both atoms' shortest: Sr–O 6.6 per nm² at 2.44–2.71 Å, Sn–Sc 5.1 per nm² at 3.04–3.54 Å", "structure": {"cell_A": [[5.682, 8.035, 0.0], [-11.364, 8.035, 0.0], [0.0, 0.0, 44.8]], "symbols": "O Sc O O Sc Sc O Sc O O Sc O O O Sc Sc O O O Sc O Sc O O Sc Sc O Sc O O Sc O O O Sc Sc O O O Sc O Sc O O Sc Sc O Sc O O Sc O O O Sc Sc O O O Sc O Sc O O Sc Sc O Sc O O Sc O O O Sc Sc O O O Sc O Sc O O Sc Sc O Sc O O Sc O O O Sc Sc O O O Sc O Sc O O Sc Sc O Sc O O Sc O O O Sc Sc O O O Sc O Sc O O Sc Sc O Sc O O Sc O O O Sc Sc O O O Sc O Sc O O Sc Sc O Sc O O Sc O O O Sc Sc O O O Sc O Sc O O Sc Sc O Sc O O Sc O O O Sc Sc O O O Sc O Sc O O Sc Sc O Sc O O Sc O O O Sc Sc O O O Sc O Sc O O Sc Sc O Sc O O Sc O O O Sc Sc O O O Sc O Sc O O Sc Sc O Sc O O Sc O O O Sc Sc O O O Sc Sr Sn Sn Sr Sr Sn Sn Sr Sr Sn Sn Sr Sr Sn Sn Sr Sr Sn Sn Sr Sr Sn Sn Sr Sr Sn Sn Sr Sr Sn Sn Sr Sr Sn Sn Sr Sr Sn Sn Sr Sr Sn Sn Sr Sr Sn Sn Sr", "substrate_atoms": 240, "positions_from_the_learned_potential_A": [[-6.3, 11.97, 6.98], [1.15, 2.23, 7.24], [-3.69, 10.0, 7.07], [2.6, 6.44, 7.2], [-7.12, 8.0, 7.42], [-1.48, 4.0, 7.41], [-8.2, 9.74, 7.22], [-6.87, 13.83, 7.57], [-1.93, 6.01, 7.57], [0.7, 4.11, 7.55], [-6.97, 10.88, 8.58], [0.42, 7.02, 8.81], [-10.43, 9.22, 8.89], [-6.14, 8.91, 8.87], [-4.07, 9.3, 8.97], [1.64, 5.3, 8.89], [4.75, 7.26, 9.13], [-4.9, 11.29, 9.17], [-7.72, 12.76, 9.12], [-1.66, 7.12, 9.22], [0.83, 4.02, 10.38], [-7.33, 8.18, 10.51], [-7.86, 10.26, 10.45], [-5.02, 13.71, 10.66], [-9.94, 10.04, 10.75], [4.25, 6.02, 10.74], [2.17, 6.35, 10.78], [-1.21, 3.86, 10.98], [-3.51, 9.82, 10.98], [-9.33, 8.02, 11.05], [1.62, 4.88, 12.2], [4.86, 7.31, 12.28], [-6.5, 8.76, 12.29], [-7.58, 12.82, 12.36], [-7.31, 10.76, 12.45], [-1.62, 6.74, 12.45], [-5.27, 11.19, 12.54], [1.9, 2.82, 12.61], [-0.41, 5.01, 12.61], [-4.46, 9.18, 12.7], [-0.67, 7.93, 13.86], [4.06, 6.17, 13.94], [1.9, 5.99, 13.94], [-0.41, 2.16, 14.11], [-1.42, 4.02, 14.19], [-7.1, 8.04, 14.19], [-5.27, 13.92, 14.26], [-9.74, 9.9, 14.44], [-7.58, 10.08, 14.44], [-5.01, 8.14, 14.51], [-1.22, 6.89, 15.68], [-5.27, 11.06, 15.76], [-7.58, 13.25, 15.77], [-0.41, 4.89, 15.84], [1.62, 5.31, 15.93], [-4.06, 9.33, 15.93], [1.9, 3.25, 16.02], [0.82, 7.31, 16.08], [-10.55, 8.76, 16.09], [-7.31, 11.19, 16.17], [3.66, 8.03, 17.34], [-4.46, 12.2, 17.42], [-2.17, 6.26, 17.42], [-7.85, 9.71, 17.59], [4.26, 6.03, 17.67], [1.42, 2.01, 17.67], [-0.67, 2.34, 17.74], [1.62, 7.89, 17.91], [2.17, 5.8, 17.91], [-6.5, 12.06, 17.99], [-4.06, 8.9, 19.16], [2.02, 3.29, 19.24], [-0.82, 4.74, 19.25], [-10.43, 8.8, 19.32], [-1.62, 6.74, 19.41], [-7.31, 10.76, 19.41], [0.41, 7.17, 19.5], [4.74, 6.84, 19.56], [-6.09, 9.03, 19.57], [1.22, 5.17, 19.65], [-6.35, 11.95, 20.82], [1.22, 2.15, 20.9], [-3.78, 10.0, 20.9], [2.43, 6.17, 21.07], [-7.1, 8.04, 21.15], [-1.42, 4.02, 21.15], [-8.11, 9.9, 21.22], [-6.9, 13.92, 21.39], [-1.9, 6.07, 21.39], [0.67, 4.12, 21.47], [-6.9, 10.91, 22.57], [0.42, 7.03, 22.79], [-10.45, 9.22, 22.73], [-6.09, 8.9, 22.78], [-4.05, 9.31, 22.82], [1.63, 5.3, 22.88], [4.73, 7.26, 23.0], [-4.86, 11.31, 23.0], [-7.7, 12.79, 23.08], [-1.63, 7.15, 23.09], [0.8, 4.0, 24.39], [-7.32, 8.16, 24.29], [-7.95, 10.24, 24.22], [-5.0, 13.74, 24.5], [1.37, 1.98, 24.62], [4.24, 6.01, 24.68], [2.17, 6.34, 24.77], [-1.26, 3.87, 24.91], [-3.48, 9.8, 24.81], [-9.33, 8.03, 24.98], [1.6, 4.76, 26.14], [5.03, 7.21, 26.35], [-6.56, 8.8, 26.08], [-7.67, 12.77, 26.24], [-7.29, 10.78, 26.03], [-1.72, 6.79, 26.26], [-5.32, 11.18, 26.12], [-9.37, 10.71, 26.5], [-0.41, 5.22, 26.55], [-4.69, 9.24, 26.31], [-3.46, 3.94, 6.98], [-1.69, 10.27, 7.24], [-0.85, 1.97, 7.07], [-5.92, 6.44, 7.2], [1.4, 8.0, 7.42], [-4.32, 12.03, 7.41], [0.32, 9.74, 7.22], [-4.03, 5.79, 7.57], [-4.77, 14.04, 7.57], [-2.14, 12.14, 7.55], [1.55, 10.88, 8.58], [-8.11, 7.02, 8.81], [-1.91, 9.22, 8.89], [2.39, 8.91, 8.87], [-1.23, 1.27, 8.97], [-6.88, 5.3, 8.89], [-3.77, 7.26, 9.13], [-2.06, 3.25, 9.17], [-4.88, 4.73, 9.12], [-4.5, 15.15, 9.22], [-2.01, 12.05, 10.38], [1.2, 8.18, 10.51], [0.66, 10.26, 10.45], [-2.18, 5.68, 10.66], [-1.42, 10.04, 10.75], [-4.27, 6.02, 10.74], [-6.36, 6.35, 10.78], [-4.05, 11.9, 10.98], [-0.67, 1.78, 10.98], [-0.8, 8.02, 11.05], [-6.9, 4.88, 12.2], [-3.66, 7.31, 12.28], [2.02, 8.76, 12.29], [-4.74, 4.79, 12.36], [1.22, 10.76, 12.45], [-4.46, 14.78, 12.45], [-2.43, 3.15, 12.54], [-0.94, 10.85, 12.61], [-3.25, 13.05, 12.61], [-1.62, 1.15, 12.7], [-9.19, 7.93, 13.86], [-4.46, 6.17, 13.94], [-6.62, 5.99, 13.94], [-3.25, 10.19, 14.11], [-4.26, 12.05, 14.19], [1.42, 8.04, 14.19], [-2.43, 5.88, 14.26], [-1.22, 9.9, 14.44], [0.94, 10.08, 14.44], [3.51, 8.14, 14.51], [-9.74, 6.89, 15.68], [-2.43, 3.02, 15.76], [-4.74, 5.22, 15.77], [-3.25, 12.92, 15.84], [-6.9, 5.31, 15.93], [-1.22, 1.29, 15.93], [-0.94, 11.28, 16.02], [-7.7, 7.31, 16.08], [-2.02, 8.76, 16.09], [-4.46, 3.16, 16.17], [-4.86, 8.03, 17.34], [-1.62, 4.16, 17.42], [-5.01, 14.29, 17.42], [0.67, 9.71, 17.59], [-4.26, 6.03, 17.67], [-1.42, 10.04, 17.67], [-3.51, 10.37, 17.74], [-6.9, 7.89, 17.91], [-6.35, 5.8, 17.91], [-3.66, 4.02, 17.99], [-1.22, 0.86, 19.16], [-0.82, 11.33, 19.24], [-3.66, 12.78, 19.25], [-1.9, 8.8, 19.32], [-4.46, 14.78, 19.41], [1.22, 10.76, 19.41], [-8.11, 7.17, 19.5], [-3.78, 6.84, 19.56], [2.43, 9.03, 19.57], [-7.31, 5.17, 19.65], [-3.51, 3.92, 20.82], [-1.62, 10.19, 20.9], [-0.94, 1.97, 20.9], [-6.09, 6.17, 21.07], [1.42, 8.04, 21.15], [-4.26, 12.05, 21.15], [0.41, 9.9, 21.22], [-4.06, 5.88, 21.39], [-4.74, 14.1, 21.39], [-2.17, 12.15, 21.47], [1.62, 10.91, 22.62], [-8.13, 7.04, 22.7], [-1.88, 9.17, 22.72], [2.41, 8.9, 22.84], [-1.24, 1.29, 22.84], [-6.88, 5.31, 22.79], [-3.78, 7.26, 22.98], [-2.02, 3.3, 23.07], [-4.86, 4.74, 23.06], [-4.49, 15.21, 23.06], [-1.95, 11.97, 24.17], [1.24, 8.15, 24.42], [0.7, 10.24, 24.41], [-2.23, 5.71, 24.6], [-1.4, 9.99, 24.6], [-4.32, 6.05, 24.65], [-6.38, 6.36, 24.63], [-4.04, 11.9, 24.78], [-0.7, 1.72, 24.87], [-0.8, 8.02, 25.04], [-1.24, 12.8, 25.84], [-3.73, 7.37, 26.28], [1.99, 8.75, 26.37], [-4.88, 4.82, 26.25], [1.21, 10.86, 26.33], [-4.33, 14.69, 26.16], [-2.39, 3.06, 26.43], [-0.99, 10.83, 26.48], [-3.13, 13.08, 26.33], [3.98, 9.03, 26.46], [1.8, 4.76, 37.82], [1.32, 8.11, 37.28], [0.38, 2.76, 35.36], [-0.1, 6.1, 34.64], [0.37, 2.78, 31.94], [-0.11, 6.13, 31.29], [1.74, 4.8, 29.5], [1.3, 8.05, 28.64], [-1.04, 0.75, 37.82], [-1.52, 4.09, 37.28], [3.22, 6.77, 35.36], [-2.94, 2.09, 34.64], [3.24, 6.76, 31.93], [2.75, 10.1, 31.35], [4.55, 8.81, 29.47], [-1.46, 4.06, 28.51], [-1.99, 7.44, 37.82], [-2.46, 10.79, 37.28], [-3.41, 5.44, 35.36], [-3.88, 8.78, 34.64], [-3.41, 5.44, 31.89], [-3.87, 8.76, 31.18], [-1.94, 7.43, 29.39], [-2.29, 10.86, 28.53], [-4.83, 3.42, 37.82], [-5.3, 6.77, 37.28], [-0.57, 9.45, 35.36], [-6.72, 4.76, 34.64], [-0.59, 9.46, 31.92], [-6.76, 4.81, 31.08], [0.97, 11.36, 29.49], [-4.99, 6.46, 28.26], [-5.78, 10.12, 37.82], [-6.25, 13.47, 37.28], [-7.2, 8.11, 35.36], [-7.67, 11.46, 34.64], [-7.18, 8.09, 31.82], [-7.62, 11.44, 31.16], [-5.69, 10.02, 29.31], [-6.58, 13.53, 28.31], [-8.62, 6.1, 37.82], [-9.09, 9.45, 37.28], [-4.36, 12.13, 35.36], [-10.51, 7.44, 34.64], [-4.36, 12.16, 31.79], [-10.53, 7.48, 31.24], [-3.13, 14.25, 29.25], [-9.26, 9.59, 28.64]], "relaxed_positions_A": [[-6.3, 11.97, 6.98], [1.15, 2.23, 7.24], [-3.69, 10.0, 7.07], [2.6, 6.44, 7.2], [-7.12, 8.0, 7.42], [-1.48, 4.0, 7.41], [-8.2, 9.74, 7.22], [-6.87, 13.83, 7.57], [-1.93, 6.01, 7.57], [0.7, 4.11, 7.55], [-6.97, 10.88, 8.58], [0.42, 7.02, 8.81], [-10.43, 9.22, 8.89], [-6.14, 8.91, 8.87], [-4.07, 9.3, 8.97], [1.64, 5.3, 8.89], [4.75, 7.26, 9.13], [-4.9, 11.29, 9.17], [-7.72, 12.76, 9.12], [-1.66, 7.12, 9.22], [0.83, 4.02, 10.38], [-7.33, 8.18, 10.51], [-7.86, 10.26, 10.45], [-5.02, 13.71, 10.66], [-9.94, 10.04, 10.75], [4.25, 6.02, 10.74], [2.17, 6.35, 10.78], [-1.21, 3.86, 10.98], [-3.51, 9.82, 10.98], [-9.33, 8.02, 11.05], [1.62, 4.88, 12.2], [4.86, 7.31, 12.28], [-6.5, 8.76, 12.29], [-7.58, 12.82, 12.36], [-7.31, 10.76, 12.45], [-1.62, 6.74, 12.45], [-5.27, 11.19, 12.54], [1.9, 2.82, 12.61], [-0.41, 5.01, 12.61], [-4.46, 9.18, 12.7], [-0.67, 7.93, 13.86], [4.06, 6.17, 13.94], [1.9, 5.99, 13.94], [-0.41, 2.16, 14.11], [-1.42, 4.02, 14.19], [-7.1, 8.04, 14.19], [-5.27, 13.92, 14.26], [-9.74, 9.9, 14.44], [-7.58, 10.08, 14.44], [-5.01, 8.14, 14.51], [-1.22, 6.89, 15.68], [-5.27, 11.06, 15.76], [-7.58, 13.25, 15.77], [-0.41, 4.89, 15.84], [1.62, 5.31, 15.93], [-4.06, 9.33, 15.93], [1.9, 3.25, 16.02], [0.82, 7.31, 16.08], [-10.55, 8.76, 16.09], [-7.31, 11.19, 16.17], [3.66, 8.03, 17.34], [-4.46, 12.2, 17.42], [-2.17, 6.26, 17.42], [-7.85, 9.71, 17.59], [4.26, 6.03, 17.67], [1.42, 2.01, 17.67], [-0.67, 2.34, 17.74], [1.62, 7.89, 17.91], [2.17, 5.8, 17.91], [-6.5, 12.06, 17.99], [-4.06, 8.9, 19.16], [2.02, 3.29, 19.24], [-0.82, 4.74, 19.25], [-10.43, 8.8, 19.32], [-1.62, 6.74, 19.41], [-7.31, 10.76, 19.41], [0.41, 7.17, 19.5], [4.74, 6.84, 19.56], [-6.09, 9.03, 19.57], [1.22, 5.17, 19.65], [-6.35, 11.95, 20.82], [1.22, 2.15, 20.9], [-3.78, 10.0, 20.9], [2.43, 6.17, 21.07], [-7.1, 8.04, 21.15], [-1.42, 4.02, 21.15], [-8.11, 9.9, 21.22], [-6.9, 13.92, 21.39], [-1.9, 6.07, 21.39], [0.67, 4.12, 21.47], [-6.89, 10.91, 22.6], [0.42, 7.03, 22.77], [-10.44, 9.23, 22.72], [-6.08, 8.9, 22.77], [-4.04, 9.31, 22.84], [1.63, 5.3, 22.92], [4.73, 7.26, 22.98], [-4.85, 11.32, 22.98], [-7.7, 12.78, 23.06], [-1.63, 7.15, 23.11], [0.81, 4.0, 24.38], [-7.32, 8.16, 24.31], [-7.93, 10.24, 24.24], [-5.01, 13.74, 24.49], [1.38, 1.98, 24.64], [4.24, 6.0, 24.71], [2.17, 6.34, 24.76], [-1.25, 3.88, 24.95], [-3.46, 9.81, 24.8], [-9.34, 8.02, 24.96], [1.61, 4.75, 26.18], [5.01, 7.2, 26.32], [-6.54, 8.76, 26.06], [-7.67, 12.75, 26.23], [-7.29, 10.75, 26.1], [-1.74, 6.79, 26.27], [-5.34, 11.17, 26.06], [-9.39, 10.7, 26.51], [-0.44, 5.2, 26.53], [-4.67, 9.23, 26.31], [-3.46, 3.94, 6.98], [-1.69, 10.27, 7.24], [-0.85, 1.97, 7.07], [-5.92, 6.44, 7.2], [1.4, 8.0, 7.42], [-4.32, 12.03, 7.41], [0.32, 9.74, 7.22], [-4.03, 5.79, 7.57], [-4.77, 14.04, 7.57], [-2.14, 12.14, 7.55], [1.55, 10.88, 8.58], [-8.11, 7.02, 8.81], [-1.91, 9.22, 8.89], [2.39, 8.91, 8.87], [-1.23, 1.27, 8.97], [-6.88, 5.3, 8.89], [-3.77, 7.26, 9.13], [-2.06, 3.25, 9.17], [-4.88, 4.73, 9.12], [-4.5, 15.15, 9.22], [-2.01, 12.05, 10.38], [1.2, 8.18, 10.51], [0.66, 10.26, 10.45], [-2.18, 5.68, 10.66], [-1.42, 10.04, 10.75], [-4.27, 6.02, 10.74], [-6.36, 6.35, 10.78], [-4.05, 11.9, 10.98], [-0.67, 1.78, 10.98], [-0.8, 8.02, 11.05], [-6.9, 4.88, 12.2], [-3.66, 7.31, 12.28], [2.02, 8.76, 12.29], [-4.74, 4.79, 12.36], [1.22, 10.76, 12.45], [-4.46, 14.78, 12.45], [-2.43, 3.15, 12.54], [-0.94, 10.85, 12.61], [-3.25, 13.05, 12.61], [-1.62, 1.15, 12.7], [-9.19, 7.93, 13.86], [-4.46, 6.17, 13.94], [-6.62, 5.99, 13.94], [-3.25, 10.19, 14.11], [-4.26, 12.05, 14.19], [1.42, 8.04, 14.19], [-2.43, 5.88, 14.26], [-1.22, 9.9, 14.44], [0.94, 10.08, 14.44], [3.51, 8.14, 14.51], [-9.74, 6.89, 15.68], [-2.43, 3.02, 15.76], [-4.74, 5.22, 15.77], [-3.25, 12.92, 15.84], [-6.9, 5.31, 15.93], [-1.22, 1.29, 15.93], [-0.94, 11.28, 16.02], [-7.7, 7.31, 16.08], [-2.02, 8.76, 16.09], [-4.46, 3.16, 16.17], [-4.86, 8.03, 17.34], [-1.62, 4.16, 17.42], [-5.01, 14.29, 17.42], [0.67, 9.71, 17.59], [-4.26, 6.03, 17.67], [-1.42, 10.04, 17.67], [-3.51, 10.37, 17.74], [-6.9, 7.89, 17.91], [-6.35, 5.8, 17.91], [-3.66, 4.02, 17.99], [-1.22, 0.86, 19.16], [-0.82, 11.33, 19.24], [-3.66, 12.78, 19.25], [-1.9, 8.8, 19.32], [-4.46, 14.78, 19.41], [1.22, 10.76, 19.41], [-8.11, 7.17, 19.5], [-3.78, 6.84, 19.56], [2.43, 9.03, 19.57], [-7.31, 5.17, 19.65], [-3.51, 3.92, 20.82], [-1.62, 10.19, 20.9], [-0.94, 1.97, 20.9], [-6.09, 6.17, 21.07], [1.42, 8.04, 21.15], [-4.26, 12.05, 21.15], [0.41, 9.9, 21.22], [-4.06, 5.88, 21.39], [-4.74, 14.1, 21.39], [-2.17, 12.15, 21.47], [1.63, 10.91, 22.65], [-8.14, 7.04, 22.67], [-1.87, 9.18, 22.7], [2.42, 8.89, 22.82], [-1.23, 1.29, 22.87], [-6.88, 5.32, 22.81], [-3.78, 7.26, 22.96], [-2.01, 3.31, 23.06], [-4.86, 4.74, 23.04], [-4.5, 15.22, 23.08], [-1.94, 11.97, 24.16], [1.24, 8.16, 24.45], [0.71, 10.25, 24.41], [-2.23, 5.71, 24.58], [-1.38, 10.01, 24.62], [-4.31, 6.06, 24.66], [-6.38, 6.36, 24.6], [-4.04, 11.91, 24.78], [-0.7, 1.73, 24.87], [-0.81, 8.02, 25.02], [-1.24, 12.81, 25.84], [-3.75, 7.36, 26.22], [1.97, 8.75, 26.37], [-4.87, 4.81, 26.2], [1.2, 10.87, 26.37], [-4.34, 14.69, 26.19], [-2.39, 3.06, 26.44], [-1.0, 10.84, 26.47], [-3.14, 13.07, 26.31], [3.97, 9.03, 26.48], [1.75, 4.81, 37.83], [1.28, 8.15, 37.29], [0.33, 2.8, 35.37], [-0.14, 6.15, 34.65], [0.34, 2.84, 31.95], [-0.14, 6.18, 31.29], [1.7, 4.83, 29.47], [1.28, 8.11, 28.68], [-1.09, 0.79, 37.83], [-1.56, 4.14, 37.29], [3.17, 6.82, 35.37], [-2.98, 2.13, 34.65], [3.2, 6.8, 31.94], [2.73, 10.16, 31.35], [4.55, 8.84, 29.46], [-1.49, 4.09, 28.54], [-2.03, 7.48, 37.83], [-2.51, 10.83, 37.29], [-3.45, 5.48, 35.37], [-3.93, 8.83, 34.65], [-3.45, 5.49, 31.88], [-3.9, 8.81, 31.12], [-1.97, 7.48, 29.32], [-2.37, 10.92, 28.52], [-4.87, 3.47, 37.83], [-5.35, 6.81, 37.29], [-0.61, 9.5, 35.37], [-6.77, 4.81, 34.65], [-0.63, 9.51, 31.91], [-6.77, 4.83, 31.09], [0.93, 11.42, 29.47], [-5.05, 6.55, 28.28], [-5.82, 10.16, 37.83], [-6.3, 13.51, 37.29], [-7.24, 8.16, 35.37], [-7.72, 11.5, 34.65], [-7.21, 8.15, 31.79], [-7.68, 11.53, 31.21], [-5.75, 10.07, 29.22], [-6.6, 13.55, 28.36], [-8.66, 6.15, 37.83], [-9.14, 9.49, 37.29], [-4.4, 12.17, 35.37], [-10.56, 7.49, 34.65], [-4.4, 12.19, 31.76], [-10.55, 7.53, 31.24], [-3.19, 14.28, 29.19], [-9.25, 9.61, 28.69]], "largest_force_eV_per_A": 0.07}, "run_times": ["structure search with the learned potential PET-MAD and D3 (288 atoms): 1,028 s on 16 vCPUs (AMD EPYC).", "r²SCAN+rVV10 potentials and edges of a bulk crystal in our DFT code (40 atoms): 10 s on 16 vCPUs (Intel Xeon).", "HSE06 band edges of a bulk crystal in our DFT code (40 atoms): 41 s on 60 vCPUs (AMD EPYC).", "r²SCAN+rVV10 relaxation of a slab in our DFT code, 4 runs (240 to 288 atoms): 513 to 3,853 s each on 16 vCPUs (AMD EPYC, Intel Xeon).", "r²SCAN+rVV10 single point of a slab in our DFT code, 2 runs (288 atoms): 265 to 676 s each on 60 vCPUs (Intel Xeon).", "r²SCAN+rVV10 single point of a slab in our DFT code, 2 runs (240 atoms): 384 to 407 s each on 16 vCPUs (AMD EPYC).", "r²SCAN+rVV10 relaxation of a slab in our DFT code (48 atoms): 142 s on 16 vCPUs (Intel Xeon).", "r²SCAN+rVV10 single point of a slab in our DFT code (48 atoms): 129 s on 16 vCPUs (Intel Xeon)."]}